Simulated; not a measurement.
{"material": "Fd-3m PrMg₂(100) on I-4 InPS₄(100)", "family": "metals on semiconductors and insulators", "design": {"substrate": "InPS4", "film": "PrMg2", "fit": 1}, "method": "One abrupt interface between two stoichiometric slabs in vacuum, at 0 K, with the film strained to the substrate. Indices are on the axes of each space group's standard setting. Each crystal was relaxed beforehand in r²SCAN+rVV10 in VASP. The learned potential PET-MAD ranked its faces and endings, and with D3 chose the arrangement, and but for magnetic metals and some other magnets set the film's thinning and inner displacements and each slab's far face, which DFT holds as they are. r²SCAN+rVV10 in our DFT code (PAW, 480 eV, dipole correction) relaxed up to 6 Å on each side of the interface, and the same atoms of each slab alone, for up to three pairs of endings. The values are those of the pair with the highest work of separation less the cost of its two cuts, which is the potential's less what the bare slabs gain in DFT. Band edges are those of the unstrained bulk crystals in HSE06, plus any spin–orbit shift from r²SCAN in VASP, lined up by the atoms' potentials in each slab's middle, and followed to the interface along any field there.", "check_against_measurements": {"summary": "The barriers were compared with published measurements on 249 pairs, whatever face was measured and with a pair's two barriers related by its measured gap, and were 0.45 eV off for electrons and 0.53 for holes (root mean square), with the largest misses on wide gaps. Their differences between two substrates under one metal beat predicting none, though for electrons only narrowly without the gaps of over 5 eV, but those between two metals on one substrate didn't: they were 0.44 eV off against 0.38, though 70% of those measured at 0.2 eV or more had the right sign. The works were compared with those of 62 pairs, mostly from liquid drops on ceramics or glass and then raised by 28% (the median by which the solid metals' calculated surface energies exceed their liquids' measured surface tensions), and were 0.76 J/m² too high on average, most of all on nitrides, SiC and diamond, and their differences were worse than predicting none (1.04 against 0.54 J/m²). The dipole is unchecked. Where two metals' barriers were calculated to differ by 0.65 eV or more, the measured difference was typically a third of that, so a ranking of metals is the calculation's, and may not hold in real contacts. The 25 electron barriers that were calculated at 0.6 eV or less, with 1.5 eV or more for holes, were 0.5 eV too low on average. About a fifth of the library was added after this comparison: most of its magnets, ordered alloys and semimetals, every crystal of over 24 atoms, and those with Pr, Nd or a noble gas. Eleven electron barriers with those metals, seven of them Cr's, were then 0.77 eV off, or 0.43 without Cr on BN, which was 2.2 eV too low. Three more were stopped unfinished.", "properties": {"electron barrier": {"bar": "missed, with an error in a change of substrate of 0.63 eV, against a bar of 0.40 and 1.31 for predicting no change", "least_change_taken_as_resolved": "0.65 eV"}, "hole barrier": {"bar": "missed, with an error in a change of substrate of 0.80 eV, against a bar of 0.40 and 1.71 for predicting no change", "least_change_taken_as_resolved": "0.8 eV"}}, "failed": {"a barrier's change between two metals on one substrate": "an error of 0.44 eV, against a bar of 0.40 and 0.38 for predicting no change", "work of separation": "an error in a change of 1.04 J/m², against a bar of 0.45 and 0.54 for predicting no change"}}, "known_limit": "Against measurements of liquid metals on crystals with a gap, this method's works of separation did worse than predicting no change. They are those of ideal, clean faces, and can be many times the measured ones, above all on diamond, SiC and nitrides. Our DFT code often warns that a k-mesh, which is shifted off Γ, lacks the crystal's symmetry. For 107 bulk crystals with that warning, the HSE06 gaps were within 0.1 eV of VASP's. Its effect on the slabs is untested.", "warnings": ["The 4f electrons of Pr are held in the core, as for a trivalent atom, by pslibrary's PAW files with an added f projector that was set by agreement with VASP.", "Nothing tests how far the two crystals would react in time, or whether this interface could be grown. Other faces, endings or oxygen contents can give very different values."], "caution": "Some of these results are doubtful; see the notes after them.", "substrate": {"formula": "InPS4", "space_group": "I-4", "lattice_lengths_A": [5.637, 5.637, 9.058], "face": "(100)", "cells_in_the_ending": 1, "outer_planes_before_relaxing": "S₂, InP at 1.3 Å, S₂ at 2.6 Å, S₂ at 2.9 Å (the cut goes through a plane of S₃, and leaves it partly filled, with S₂)", "on_the_relaxed_bare_face": "each element's outermost atom lies at a depth of 0.0 Å for S, 1.2 Å for P and 2.0 Å for In", "hse06_gap_eV": 3.47, "r2scan_rvv10_gap_without_spin_orbit_coupling_eV": 2.81, "spin_orbit_coupling_included": true, "bare_ionisation_energy_eV": 7.36, "bare_electron_affinity_eV": 3.89}, "film": {"formula": "PrMg2", "space_group": "Fd-3m", "lattice_lengths_A": [8.689, 8.689, 8.689], "face": "(100)", "cells_in_the_ending": 1, "outer_planes_before_relaxing": "Mg₂, Pr at 1.1 Å, Mg₂ at 2.2 Å", "on_the_relaxed_bare_face": "each element's outermost atom lies at a depth of 0.0 Å for Mg and 1.1 Å for Pr", "note": "The lattice lengths are the unstrained crystal's, and the bare levels the strained film's.", "bare_work_function_eV": 3.52}, "fit": "4 cells of PrMg₂(100) on 3 of InPS₄(100), with [001] along [001], in 153.2 Å² and 198 atoms; the film is strained by +4.2% and −2.7% in the plane and −0.3% along its normal", "values": {"electron_barrier_eV": 1.14, "hole_barrier_eV": 2.32, "work_of_separation_J_per_m2": 1.9, "shortest_distance_across_A": 2.46, "interface_dipole_eV": -1.52}, "standard_errors": {}, "definitions": {"electron_barrier_eV": "The substrate's conduction edge less the Fermi level.", "hole_barrier_eV": "The Fermi level less the substrate's valence edge.", "work_of_separation_J_per_m2": "The energy to part the interface into two relaxed slabs, with the film still strained.", "shortest_distance_across_A": "The shortest distance between an atom of the substrate and one of the film.", "interface_dipole_eV": "How far joining raises the film's levels against the substrate's, from where a common vacuum level puts them."}, "search": ["the learned potential PET-MAD, with D3's dispersion, relaxed 64 placings of 3 pairs of endings, and has a work of separation of 1.74 J/m² for this one", "InPS₄ ends, before relaxing and in one cell of its face, in S₂, InP at 1.3 Å, S₂ at 2.6 Å, S₂ at 2.9 Å (the cut goes through a plane of S₃, and leaves it partly filled, with S₂)", "PrMg₂ ends, before relaxing and in one cell of its face, in Mg₂, Pr at 1.1 Å, Mg₂ at 2.2 Å", "the potential has no spin, and was given La in place of Pr"], "other_endings": [], "bonding": "shortest distance across 2.46 Å (Mg–S, the film's atom first); contacts within 1.17 times their covalent radii and 0.7 Å of both atoms' shortest: Mg–S 9.8 per nm² at 2.46–2.75 Å, Pr–S 5.2 per nm² at 2.71–3.10 Å, Mg–In 3.9 per nm² at 2.81–3.20 Å, Pr–P 0.7 per nm² at 2.98 Å, Pr–In 1.3 per nm² at 3.07–3.19 Å", "structure": {"cell_A": [[0.0, 9.058, 0.0], [-16.912, 0.0, 0.0], [0.0, 0.0, 46.08]], "symbols": "S S In P S S S S In P S S S S In P S S S S In P S S S S In P S S S S In P S S S S In P S S S S In P S S S S In P S S S S In P S S S S In P S S S S In P S S S S In P S S S S In P S S S S In P S S S S In P S S S S In P S S S S In P S S S S In P S S S S In P S S S S In P S S Pr Mg Mg Pr Mg Mg Pr Mg Mg Pr Mg Mg Pr Mg Mg Pr Mg Mg Pr Mg Mg Pr Mg Mg Pr Mg Mg Pr Mg Mg Pr Mg Mg Pr Mg Mg Pr Mg Mg Pr Mg Mg Pr Mg Mg Pr Mg Mg Pr Mg Mg Pr Mg Mg Pr Mg Mg Pr Mg Mg Pr Mg Mg Pr Mg Mg Pr Mg Mg Pr Mg Mg", "substrate_atoms": 126, "positions_from_the_learned_potential_A": [[-7.48, 7.94, 6.85], [-9.93, 5.67, 7.01], [-11.73, 8.21, 8.85], [-8.69, 6.72, 8.01], [-7.2, 5.72, 9.17], [-9.46, 7.91, 9.56], [-10.21, 3.35, 9.67], [-7.04, 1.2, 9.93], [-8.46, 4.53, 11.01], [-11.29, 2.24, 11.01], [-9.94, 1.14, 12.08], [-6.73, 3.34, 12.36], [-7.37, 7.87, 12.48], [-9.8, 5.71, 12.74], [-11.27, 0.0, 13.83], [-8.46, 6.79, 13.83], [-7.11, 5.71, 14.92], [-9.55, 7.87, 15.18], [-10.18, 3.34, 15.3], [-6.99, 1.18, 15.56], [-8.46, 4.53, 16.65], [-11.27, 2.26, 16.65], [-9.93, 1.18, 17.74], [-6.73, 3.34, 18.0], [-7.37, 7.87, 18.12], [-9.8, 5.71, 18.38], [-11.27, 0.0, 19.47], [-8.46, 6.79, 19.47], [-7.11, 5.71, 20.56], [-9.56, 7.86, 20.83], [-10.19, 3.46, 21.0], [-7.0, 1.18, 21.18], [-8.48, 4.66, 22.33], [-11.22, 2.28, 22.3], [-9.96, 1.18, 23.45], [-6.71, 3.37, 23.57], [-7.29, 8.21, 23.86], [-9.73, 5.94, 24.14], [-11.78, 0.83, 25.22], [-8.23, 6.95, 25.09], [-7.09, 5.43, 25.97], [-9.08, 7.92, 26.83], [-1.84, 7.94, 6.85], [-4.3, 5.67, 7.01], [-6.09, 8.21, 8.85], [-3.05, 6.72, 8.01], [-1.56, 5.72, 9.17], [-3.82, 7.91, 9.56], [-4.57, 3.35, 9.67], [-1.4, 1.2, 9.93], [-2.82, 4.53, 11.01], [-5.65, 2.24, 11.01], [-4.31, 1.14, 12.08], [-1.09, 3.34, 12.36], [-1.73, 7.87, 12.48], [-4.17, 5.71, 12.74], [-5.64, 0.0, 13.83], [-2.82, 6.79, 13.83], [-1.47, 5.71, 14.92], [-3.91, 7.87, 15.18], [-4.55, 3.34, 15.3], [-1.35, 1.18, 15.56], [-2.82, 4.53, 16.65], [-5.64, 2.26, 16.65], [-4.29, 1.18, 17.74], [-1.09, 3.34, 18.0], [-1.73, 7.87, 18.12], [-4.17, 5.71, 18.38], [-5.64, 0.0, 19.47], [-2.82, 6.79, 19.47], [-1.47, 5.71, 20.56], [-3.89, 7.91, 20.8], [-4.54, 3.31, 20.84], [-1.34, 1.1, 21.31], [-2.82, 4.46, 22.21], [-5.6, 2.25, 22.21], [-4.37, 1.2, 23.44], [-1.11, 3.38, 23.69], [-1.55, 6.27, 25.51], [-4.22, 6.07, 23.49], [-6.19, 1.05, 25.24], [-3.66, 5.93, 25.44], [-3.21, 3.91, 28.05], [-4.4, 7.89, 26.1], [-13.12, 7.94, 6.85], [-15.57, 5.67, 7.01], [-0.46, 8.21, 8.85], [-14.33, 6.72, 8.01], [-12.84, 5.72, 9.17], [-15.1, 7.91, 9.56], [-15.84, 3.35, 9.67], [-12.68, 1.2, 9.93], [-14.09, 4.53, 11.01], [-0.01, 2.24, 11.01], [-15.58, 1.14, 12.08], [-12.37, 3.34, 12.36], [-13.0, 7.87, 12.48], [-15.44, 5.71, 12.74], [0.0, 0.0, 13.83], [-14.09, 6.79, 13.83], [-12.74, 5.71, 14.92], [-15.18, 7.87, 15.18], [-15.82, 3.34, 15.3], [-12.62, 1.18, 15.56], [-14.09, 4.53, 16.65], [0.0, 2.26, 16.65], [-15.56, 1.18, 17.74], [-12.37, 3.34, 18.0], [-13.0, 7.87, 18.12], [-15.44, 5.71, 18.38], [0.0, 0.0, 19.47], [-14.09, 6.79, 19.47], [-12.74, 5.71, 20.56], [-15.18, 7.88, 20.82], [-15.82, 3.22, 21.06], [-12.58, 1.23, 21.21], [-14.1, 4.53, 22.27], [-0.01, 2.17, 22.43], [-15.74, 1.06, 23.68], [-12.35, 3.34, 23.67], [-12.79, 7.93, 23.77], [-15.32, 5.72, 24.11], [-0.16, 1.2, 25.86], [-13.89, 6.84, 25.05], [-12.75, 5.56, 26.27], [-15.0, 8.0, 26.41], [-12.03, 8.45, 39.23], [-13.04, 2.77, 38.46], [-11.02, 5.09, 38.47], [-9.91, 1.67, 37.4], [-15.2, 2.8, 36.25], [-13.09, 0.53, 36.26], [-12.03, 3.94, 35.18], [-8.87, 2.8, 34.09], [-10.98, 0.54, 34.09], [-14.15, 1.67, 33.01], [-10.98, 2.75, 31.85], [-13.09, 5.05, 31.91], [-12.03, 8.43, 30.74], [-13.12, 2.76, 29.71], [-11.0, 4.99, 29.76], [-10.08, 1.35, 28.28], [-15.35, 2.94, 27.68], [-13.33, 0.45, 27.65], [-3.57, 8.45, 39.23], [-4.58, 2.77, 38.46], [-2.56, 5.09, 38.47], [-1.46, 1.67, 37.4], [-6.75, 2.8, 36.25], [-4.63, 0.53, 36.26], [-3.58, 3.94, 35.18], [-0.41, 2.8, 34.09], [-2.52, 0.54, 34.09], [-5.7, 1.67, 33.01], [-2.53, 2.83, 32.01], [-4.69, 5.07, 31.92], [-3.57, 8.52, 30.89], [-4.69, 2.8, 29.86], [-2.45, 5.23, 30.02], [-1.41, 1.88, 28.8], [-6.86, 2.59, 27.67], [-4.5, 0.62, 27.79], [-7.8, 3.92, 39.23], [-8.81, 7.3, 38.46], [-6.79, 0.56, 38.47], [-5.69, 6.2, 37.4], [-10.98, 7.33, 36.25], [-8.86, 5.06, 36.26], [-7.81, 8.47, 35.18], [-4.64, 7.33, 34.09], [-6.75, 5.07, 34.09], [-9.92, 6.2, 33.01], [-6.74, 7.29, 31.85], [-8.89, 0.47, 31.82], [-7.85, 3.81, 30.71], [-8.86, 7.18, 29.67], [-6.72, 0.45, 29.8], [-5.28, 5.96, 28.1], [-11.29, 7.13, 27.57], [-8.81, 4.82, 27.64], [-16.25, 3.92, 39.23], [-0.36, 7.3, 38.46], [-15.24, 0.56, 38.47], [-14.14, 6.2, 37.4], [-2.52, 7.33, 36.25], [-0.41, 5.06, 36.26], [-16.26, 8.47, 35.18], [-13.09, 7.33, 34.09], [-15.21, 5.07, 34.09], [-1.47, 6.2, 33.01], [-15.21, 7.35, 31.92], [-0.41, 0.56, 31.98], [-16.24, 4.01, 30.85], [-0.49, 7.43, 29.77], [-15.25, 0.6, 29.89], [-14.33, 6.2, 28.62], [-2.03, 8.1, 27.12], [-0.79, 4.99, 27.48]], "relaxed_positions_A": [[-7.48, 7.94, 6.85], [-9.93, 5.67, 7.01], [-11.73, 8.21, 8.85], [-8.69, 6.72, 8.01], [-7.2, 5.72, 9.17], [-9.46, 7.91, 9.56], [-10.21, 3.35, 9.67], [-7.04, 1.2, 9.93], [-8.46, 4.53, 11.01], [-11.29, 2.24, 11.01], [-9.94, 1.14, 12.08], [-6.73, 3.34, 12.36], [-7.37, 7.87, 12.48], [-9.8, 5.71, 12.74], [-11.27, 0.0, 13.83], [-8.46, 6.79, 13.83], [-7.11, 5.71, 14.92], [-9.55, 7.87, 15.18], [-10.18, 3.34, 15.3], [-6.99, 1.18, 15.56], [-8.46, 4.53, 16.65], [-11.27, 2.26, 16.65], [-9.93, 1.18, 17.74], [-6.73, 3.34, 18.0], [-7.37, 7.87, 18.12], [-9.8, 5.71, 18.38], [-11.27, 0.0, 19.47], [-8.46, 6.79, 19.47], [-7.11, 5.71, 20.56], [-9.56, 7.86, 20.84], [-10.14, 3.54, 21.06], [-7.02, 1.22, 21.14], [-8.44, 4.7, 22.48], [-11.17, 2.3, 22.32], [-9.95, 1.14, 23.43], [-6.62, 3.35, 23.57], [-7.51, 7.98, 23.91], [-9.24, 5.45, 24.9], [-11.06, 1.79, 25.7], [-7.72, 6.84, 25.59], [-7.02, 4.04, 27.8], [-9.04, 7.92, 27.1], [-1.84, 7.94, 6.85], [-4.3, 5.67, 7.01], [-6.09, 8.21, 8.85], [-3.05, 6.72, 8.01], [-1.56, 5.72, 9.17], [-3.82, 7.91, 9.56], [-4.57, 3.35, 9.67], [-1.4, 1.2, 9.93], [-2.82, 4.53, 11.01], [-5.65, 2.24, 11.01], [-4.31, 1.14, 12.08], [-1.09, 3.34, 12.36], [-1.73, 7.87, 12.48], [-4.17, 5.71, 12.74], [-5.64, 0.0, 13.83], [-2.82, 6.79, 13.83], [-1.47, 5.71, 14.92], [-3.91, 7.87, 15.18], [-4.55, 3.34, 15.3], [-1.35, 1.18, 15.56], [-2.82, 4.53, 16.65], [-5.64, 2.26, 16.65], [-4.29, 1.18, 17.74], [-1.09, 3.34, 18.0], [-1.73, 7.87, 18.12], [-4.17, 5.71, 18.38], [-5.64, 0.0, 19.47], [-2.82, 6.79, 19.47], [-1.47, 5.71, 20.56], [-3.89, 7.92, 20.8], [-4.53, 3.31, 20.76], [-1.32, 1.06, 21.31], [-2.79, 4.37, 22.19], [-5.58, 2.26, 22.15], [-4.32, 1.14, 23.27], [-1.09, 3.32, 23.66], [-1.52, 6.18, 25.35], [-4.24, 5.98, 23.37], [-6.15, 0.82, 25.03], [-3.62, 5.97, 25.31], [-3.26, 3.94, 27.91], [-4.26, 8.0, 25.86], [-13.12, 7.94, 6.85], [-15.57, 5.67, 7.01], [-0.46, 8.21, 8.85], [-14.33, 6.72, 8.01], [-12.84, 5.72, 9.17], [-15.1, 7.91, 9.56], [-15.84, 3.35, 9.67], [-12.68, 1.2, 9.93], [-14.09, 4.53, 11.01], [-0.01, 2.24, 11.01], [-15.58, 1.14, 12.08], [-12.37, 3.34, 12.36], [-13.0, 7.87, 12.48], [-15.44, 5.71, 12.74], [0.0, 0.0, 13.83], [-14.09, 6.79, 13.83], [-12.74, 5.71, 14.92], [-15.18, 7.87, 15.18], [-15.82, 3.34, 15.3], [-12.62, 1.18, 15.56], [-14.09, 4.53, 16.65], [0.0, 2.26, 16.65], [-15.56, 1.18, 17.74], [-12.37, 3.34, 18.0], [-13.0, 7.87, 18.12], [-15.44, 5.71, 18.38], [0.0, 0.0, 19.47], [-14.09, 6.79, 19.47], [-12.74, 5.71, 20.56], [-15.17, 7.89, 20.82], [-15.81, 3.21, 20.98], [-12.56, 1.3, 21.18], [-14.08, 4.46, 22.25], [0.05, 2.14, 22.39], [-15.61, 1.12, 23.62], [-12.28, 3.41, 23.68], [-12.38, 7.46, 24.55], [-15.4, 5.89, 23.78], [0.0, 1.27, 25.88], [-14.05, 6.52, 25.16], [-13.41, 4.94, 26.41], [-15.23, 7.77, 26.39], [-12.15, 8.39, 39.15], [-13.16, 2.72, 38.38], [-11.14, 5.03, 38.39], [-10.04, 1.61, 37.32], [-15.33, 2.74, 36.18], [-13.22, 0.48, 36.18], [-12.16, 3.88, 35.1], [-8.99, 2.75, 34.01], [-11.1, 0.48, 34.01], [-14.28, 1.62, 32.93], [-11.11, 2.71, 31.79], [-13.19, 5.04, 31.83], [-12.24, 8.35, 30.73], [-13.33, 2.73, 29.74], [-11.16, 4.89, 29.55], [-10.48, 1.14, 28.64], [-15.23, 3.18, 27.48], [-13.44, 0.35, 27.28], [-3.7, 8.39, 39.15], [-4.71, 2.72, 38.38], [-2.69, 5.03, 38.39], [-1.58, 1.61, 37.32], [-6.87, 2.74, 36.18], [-4.76, 0.48, 36.18], [-3.7, 3.88, 35.1], [-0.54, 2.75, 34.01], [-2.65, 0.48, 34.01], [-5.82, 1.62, 32.93], [-2.65, 2.79, 31.91], [-4.85, 5.0, 31.82], [-3.76, 8.5, 30.77], [-4.75, 2.78, 29.68], [-2.61, 5.22, 29.92], [-1.43, 1.9, 28.67], [-7.58, 1.7, 27.28], [-4.53, 0.53, 27.76], [-7.92, 3.87, 39.15], [-8.94, 7.25, 38.38], [-6.91, 0.51, 38.39], [-5.81, 6.14, 37.32], [-11.1, 7.27, 36.18], [-8.99, 5.01, 36.18], [-7.93, 8.41, 35.1], [-4.76, 7.28, 34.01], [-6.88, 5.01, 34.01], [-10.05, 6.14, 32.93], [-6.92, 7.18, 31.75], [-9.03, 0.41, 31.79], [-7.99, 3.71, 30.43], [-9.11, 7.04, 29.51], [-6.83, 0.33, 29.77], [-5.22, 6.07, 27.82], [-11.35, 6.92, 26.88], [-9.45, 4.12, 27.1], [-16.38, 3.87, 39.15], [-0.48, 7.25, 38.38], [-15.37, 0.51, 38.39], [-14.27, 6.14, 37.32], [-2.65, 7.27, 36.18], [-0.53, 5.01, 36.18], [-16.39, 8.41, 35.1], [-13.22, 7.28, 34.01], [-15.33, 5.01, 34.01], [-1.59, 6.14, 32.93], [-15.37, 7.32, 31.86], [-0.55, 0.53, 31.84], [-16.37, 4.01, 30.81], [-0.68, 7.45, 29.67], [-15.32, 0.58, 29.71], [-14.42, 6.27, 28.74], [-1.88, 8.18, 26.85], [-0.88, 5.02, 27.45]], "largest_force_eV_per_A": 0.061}, "notes_on_the_results": {"warnings": ["InPS₄'s bare levels, and so the dipole, are those of its partly filled plane, and may be far from a real surface's. So may the line-up, where the crystals hardly bond.", "The joined cell has rearranged, moving an atom of S in InPS₄ by 3.1 Å and an atom of Mg in PrMg₂ by 1.4 Å, and another search could end elsewhere.", "The crystals have begun to react or mix, and the values include that. These atoms have lost at least half of their shortest bonds to their own crystal, and are bonded to the other: 2 S of InPS₄ (from P to Mg)."]}, "run_times": ["structure search with the learned potential PET-MAD and D3 (198 atoms): 539 s on 16 vCPUs (Intel Xeon).", "r²SCAN+rVV10 potentials and edges of a bulk crystal in our DFT code (6 atoms): 9 s on 16 vCPUs (AMD EPYC).", "HSE06 band edges of a bulk crystal in our DFT code (6 atoms): 31 s on 16 vCPUs (Intel Xeon).", "r²SCAN+rVV10 relaxation of a slab in our DFT code, 3 runs (72 to 198 atoms): 36 to 1,183 s each on 16 vCPUs (AMD EPYC).", "r²SCAN+rVV10 single point of a slab in our DFT code, 3 runs (72 to 198 atoms): 25 to 333 s each on 16 vCPUs (AMD EPYC)."]}